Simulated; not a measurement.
{"material": "Fm-3m Pt(110) on F-43m CuBr(110)", "family": "metals on semiconductors and insulators", "design": {"substrate": "CuBr", "film": "Pt", "fit": 1}, "method": "One abrupt interface between two stoichiometric slabs in vacuum, at 0 K, with the film strained to the substrate. Indices are on the axes of each space group's standard setting. Each crystal was relaxed beforehand in r²SCAN+rVV10 in VASP. The learned potential PET-MAD ranked its faces and endings, and with D3 chose the arrangement, and but for magnetic metals and some other magnets set the film's thinning and inner displacements and each slab's far face, which DFT holds as they are. r²SCAN+rVV10 in our DFT code (PAW, 480 eV, dipole correction) relaxed up to 6 Å on each side of the interface, and the same atoms of each slab alone, for up to three pairs of endings. The values are those of the pair with the highest work of separation less the cost of its two cuts, which is the potential's less what the bare slabs gain in DFT. Band edges are those of the unstrained bulk crystals in HSE06, plus any spin–orbit shift from r²SCAN in VASP, lined up by the atoms' potentials in each slab's middle, and followed to the interface along any field there.", "check_against_measurements": {"summary": "The barriers were compared with published measurements on 249 pairs, whatever face was measured and with a pair's two barriers related by its measured gap, and were 0.45 eV off for electrons and 0.53 for holes (root mean square), with the largest misses on wide gaps. Their differences between two substrates under one metal beat predicting none, though for electrons only narrowly without the gaps of over 5 eV, but those between two metals on one substrate didn't: they were 0.44 eV off against 0.38, though 70% of those measured at 0.2 eV or more had the right sign. The works were compared with those of 62 pairs, mostly from liquid drops on ceramics or glass and then raised by 28% (the median by which the solid metals' calculated surface energies exceed their liquids' measured surface tensions), and were 0.76 J/m² too high on average, most of all on nitrides, SiC and diamond, and their differences were worse than predicting none (1.04 against 0.54 J/m²). The dipole is unchecked. Where two metals' barriers were calculated to differ by 0.65 eV or more, the measured difference was typically a third of that, so a ranking of metals is the calculation's, and may not hold in real contacts. The 25 electron barriers that were calculated at 0.6 eV or less, with 1.5 eV or more for holes, were 0.5 eV too low on average. About a fifth of the library was added after this comparison: most of its magnets, ordered alloys and semimetals, every crystal of over 24 atoms, and those with Pr, Nd or a noble gas. Eleven electron barriers with those metals, seven of them Cr's, were then 0.77 eV off, or 0.43 without Cr on BN, which was 2.2 eV too low. Three more were stopped unfinished.", "properties": {"electron barrier": {"bar": "missed, with an error in a change of substrate of 0.63 eV, against a bar of 0.40 and 1.31 for predicting no change", "least_change_taken_as_resolved": "0.65 eV"}, "hole barrier": {"bar": "missed, with an error in a change of substrate of 0.80 eV, against a bar of 0.40 and 1.71 for predicting no change", "least_change_taken_as_resolved": "0.8 eV"}}, "failed": {"a barrier's change between two metals on one substrate": "an error of 0.44 eV, against a bar of 0.40 and 0.38 for predicting no change", "work of separation": "an error in a change of 1.04 J/m², against a bar of 0.45 and 0.54 for predicting no change"}}, "known_limit": "Against measurements of liquid metals on crystals with a gap, this method's works of separation did worse than predicting no change. They are those of ideal, clean faces, and can be many times the measured ones, above all on diamond, SiC and nitrides. Our DFT code often warns that a k-mesh, which is shifted off Γ, lacks the crystal's symmetry. For 107 bulk crystals with that warning, the HSE06 gaps were within 0.1 eV of VASP's. Its effect on the slabs is untested.", "warnings": ["Nothing tests how far the two crystals would react in time, or whether this interface could be grown. Other faces, endings or oxygen contents can give very different values."], "caution": "Some of these results are doubtful; see the notes after them.", "substrate": {"formula": "CuBr", "space_group": "F-43m", "lattice_lengths_A": [5.624, 5.624, 5.624], "face": "(110)", "cells_in_the_ending": 1, "outer_planes_before_relaxing": "CuBr, CuBr at 2.0 Å", "on_the_relaxed_bare_face": "each element's outermost atom lies at a depth of 0.0 Å for Br and 1.3 Å for Cu", "hse06_gap_eV": 2.19, "r2scan_rvv10_gap_without_spin_orbit_coupling_eV": 0.88, "spin_orbit_coupling_included": true, "bare_ionisation_energy_eV": 5.91, "bare_electron_affinity_eV": 3.72}, "film": {"formula": "Pt", "space_group": "Fm-3m", "lattice_lengths_A": [3.935, 3.935, 3.935], "face": "(110)", "cells_in_the_ending": 1, "outer_planes_before_relaxing": "Pt, Pt at 1.4 Å, Pt at 2.8 Å", "note": "The lattice lengths are the unstrained crystal's, and the bare levels the strained film's.", "bare_work_function_eV": 5.42}, "fit": "2 cells of Pt(110) on 1 of CuBr(110), with [001] along [1-10], in 22.4 Å² and 42 atoms; the film is strained by +1.0% and +1.0% in the plane and −1.0% along its normal", "values": {"electron_barrier_eV": 1.22, "hole_barrier_eV": 0.96, "work_of_separation_J_per_m2": 1.53, "shortest_distance_across_A": 2.47, "interface_dipole_eV": 0.47}, "standard_errors": {"electron_barrier_eV": 0.2, "hole_barrier_eV": 0.2, "interface_dipole_eV": 0.2}, "definitions": {"electron_barrier_eV": "The substrate's conduction edge less the Fermi level.", "hole_barrier_eV": "The Fermi level less the substrate's valence edge.", "work_of_separation_J_per_m2": "The energy to part the interface into two relaxed slabs, with the film still strained.", "shortest_distance_across_A": "The shortest distance between an atom of the substrate and one of the film.", "interface_dipole_eV": "How far joining raises the film's levels against the substrate's, from where a common vacuum level puts them.", "standard_errors": "Rough allowances for tied endings, a field in a slab, charge in r²SCAN's bands or a semimetal's gap on the k-mesh. They aren't statistical, and leave out the method's own error."}, "search": ["the learned potential PET-MAD, with D3's dispersion, relaxed 32 placings, and has a work of separation of 1.55 J/m² for this one", "CuBr ends, before relaxing and in one cell of its face, in CuBr, CuBr at 2.0 Å"], "other_endings": [], "bonding": "shortest distance across 2.47 Å (Pt–Br, the film's atom first); contacts within 1.17 times their covalent radii and 0.7 Å of both atoms' shortest: Pt–Br 4.5 per nm² at 2.47 Å, Pt–Cu 22.4 per nm² at 2.55–2.95 Å", "structure": {"cell_A": [[3.976, 0.0, 0.0], [0.0, 5.624, 0.0], [0.0, 0.0, 48.0]], "symbols": "Cu Br Cu Br Cu Br Cu Br Cu Br Cu Br Cu Br Cu Br Cu Br Cu Br Cu Br Cu Br Pt Pt Pt Pt Pt Pt Pt Pt Pt Pt Pt Pt Pt Pt Pt Pt Pt Pt", "substrate_atoms": 24, "positions_from_the_learned_potential_A": [[2.01, 3.3, 7.98], [0.02, 3.85, 6.71], [0.02, 5.02, 8.76], [2.0, 1.0, 8.86], [1.99, 2.69, 10.54], [0.01, 4.04, 10.96], [0.0, 0.0, 12.79], [1.99, 1.41, 12.79], [1.99, 2.81, 14.78], [0.0, 4.22, 14.78], [0.0, 0.0, 16.77], [1.99, 1.41, 16.77], [1.99, 2.81, 18.76], [0.0, 4.22, 18.76], [0.0, 0.0, 20.74], [1.99, 1.41, 20.74], [1.99, 2.81, 22.73], [0.0, 4.22, 22.73], [0.0, 5.51, 24.84], [1.99, 1.31, 24.62], [2.01, 2.87, 26.51], [0.03, 4.13, 26.8], [3.55, 5.09, 29.26], [2.06, 1.09, 28.15], [1.43, 3.86, 41.29], [3.41, 5.26, 40.15], [1.42, 1.05, 38.64], [3.41, 5.26, 37.28], [1.42, 3.86, 35.94], [3.41, 5.27, 34.56], [1.42, 3.85, 33.21], [3.42, 5.27, 31.82], [1.45, 3.88, 30.49], [1.43, 1.04, 41.29], [3.41, 2.45, 40.15], [1.42, 3.86, 38.64], [3.41, 2.45, 37.28], [1.42, 1.05, 35.94], [3.41, 2.44, 34.56], [1.42, 1.06, 33.16], [3.41, 2.49, 31.75], [1.39, 1.09, 30.52]], "relaxed_positions_A": [[2.01, 3.3, 7.98], [0.02, 3.85, 6.71], [0.02, 5.02, 8.76], [2.0, 1.0, 8.86], [1.99, 2.69, 10.54], [0.01, 4.04, 10.96], [0.0, 0.0, 12.79], [1.99, 1.41, 12.79], [1.99, 2.81, 14.78], [0.0, 4.22, 14.78], [0.0, 0.0, 16.77], [1.99, 1.41, 16.77], [1.99, 2.81, 18.76], [0.0, 4.22, 18.76], [0.0, 0.0, 20.74], [1.99, 1.41, 20.74], [1.99, 2.81, 22.73], [0.0, 4.22, 22.73], [-0.01, 5.51, 24.84], [1.98, 1.31, 24.62], [2.03, 2.88, 26.48], [0.04, 4.15, 26.81], [3.53, 5.06, 29.31], [2.07, 1.12, 28.15], [1.43, 3.85, 41.31], [3.42, 5.26, 40.17], [1.42, 1.04, 38.66], [3.41, 5.26, 37.3], [1.42, 3.85, 35.96], [3.41, 5.27, 34.58], [1.42, 3.86, 33.25], [3.41, 5.27, 31.85], [1.44, 3.86, 30.54], [1.43, 1.04, 41.31], [3.42, 2.45, 40.17], [1.42, 3.85, 38.66], [3.41, 2.45, 37.3], [1.42, 1.04, 35.96], [3.41, 2.44, 34.57], [1.42, 1.06, 33.18], [3.41, 2.48, 31.77], [1.41, 1.08, 30.53]], "largest_force_eV_per_A": 0.011}, "notes_on_the_results": {"warnings": ["The Fermi level has reached r²SCAN's own valence band, whose carriers hold it back, so the barriers are less sure. The edges are read just behind the relaxed atoms.", "Alone, the slab of CuBr has rearranged, moving an atom of Cu by 1.3 Å. Its bare levels are that slab's, and the work is measured against it."]}, "run_times": ["structure search with the learned potential PET-MAD and D3 (42 atoms): 123 s on 16 vCPUs (AMD EPYC).", "r²SCAN+rVV10 potentials and edges of a bulk crystal in our DFT code (2 atoms): 6 s on 16 vCPUs (AMD EPYC).", "HSE06 band edges of a bulk crystal in our DFT code (2 atoms): 6 s on 16 vCPUs (AMD EPYC).", "r²SCAN+rVV10 relaxation of a slab in our DFT code, 3 runs (18 to 42 atoms): 27 to 129 s each on 16 vCPUs (AMD EPYC).", "r²SCAN+rVV10 single point of a slab in our DFT code, 3 runs (18 to 42 atoms): 10 to 158 s each on 16 vCPUs (AMD EPYC, Intel Xeon)."]}